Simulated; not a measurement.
{"formula": "BaLaInO4", "space_group": "P2_1/c", "property": "effective masses", "method": {"name": "r²SCAN without spin–orbit coupling or phonons, as the bare bands' conductivity masses, averaged over each edge's carriers at 300 K", "program": "The DFT code and BoltzTraP2 26.3.1", "known_error": "In our tests against HSE06 with spin–orbit coupling, r²SCAN's mean masses were 8% off for the electrons of 12 semiconductors and 13% off for the holes of nine, which were mostly too light."}, "notes": ["A carrier's mass is the harmonic mean over directions.", "The distance to the next band is the least at one k-point, among the states within 0.1 eV of the edge.", "Coordinates of k are in the reciprocal axes of the conventional cell.", "The remaining notes are on the crystal's structure and ground state.", "The gap in r²SCAN is typically 20 to 30% too narrow, by our tests."], "caution": "The crystal's structure or ground state is in some doubt; see the notes after the results.", "structure": {"cell": {"a": 9.178, "b": 6.134, "c": 8.33, "beta": 103.15}, "sites": [["Ba", "4e", 0.1443, 0.2494, 0.0277], ["La", "4e", 0.4506, 0.7482, 0.6094], ["In", "4e", 0.1657, 0.7463, 0.2931], ["O", "4e", 0.0116, 0.0122, 0.226], ["O", "4e", 0.1756, 0.6947, 0.0456], ["O", "4e", 0.3518, 0.0001, 0.8676], ["O", "4e", 0.3773, 0.5374, 0.8302]], "relaxed_in": "r²SCAN", "starting_structure": "a guess, made by putting other elements into another crystal's structure, and relaxing or resizing it with learned potentials"}, "values": {"electron_mass_mₑ": 0.41, "electron_masses_by_direction_mₑ": {"at 4° from the normal to the ab plane": 0.35, "along b": 0.43, "at 4° from a": 0.48}, "electron_density_of_states_mass_mₑ": 0.41, "effective_density_of_conduction_states_at_300_K_per_cm3": 6.5e+18, "conduction_bottom_at": "Γ", "distance_to_the_next_conduction_band_eV": 0.69, "hole_mass_mₑ": 1.8, "hole_masses_by_direction_mₑ": {"at 2° from c": 0.82, "along b": 4.1, "at 2° from the normal to the bc plane": 5.9}, "hole_density_of_states_mass_mₑ": 2.4, "effective_density_of_valence_states_at_300_K_per_cm3": 9.2e+19, "valence_top_at": "zone-boundary point k = (0.5, 0, 0)", "distance_to_the_next_valence_band_eV": 0.0}, "ground_state": {"method": "r²SCAN", "program": "dft", "energy_above_hull_meV_per_atom": 0, "magnetic_order": "none"}, "notes_on_the_results": {"notes": ["The remaining notes are on the crystal's structure and ground state.", "Learned potentials relaxed some other structures of this formula and put them higher, and DFT didn't calculate them, so one may still be lower."]}, "run_times": {"this_property": ["r²SCAN single point with band energies, 6 runs (28 atoms, 24 k-points): from 16 s (bands at 39 k-points) to 45 s (bands at 320 k-points) on 16 vCPUs (AMD EPYC), summing to 3.4 min.", "BoltzTraP2, band interpolation and Boltzmann transport (28 atoms, 8 bands, 575 irreducible k-points): 19 s on 4 vCPUs (AMD EPYC).", "Together these used 56 vCPU-minutes."]}}